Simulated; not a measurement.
{"title": "Electromigration barriers: the Au vacancy in AuAl2", "crystal": {"formula": "AuAl2", "structure": "fluorite", "space group": "Fm-3m (225)", "r²SCAN conventional cell's edges in Å, and its angles": [6.012, 6.012, 6.012, 90.0, 90.0, 90.0]}, "method": "Plane-wave PAW DFT in our DFT code, in a periodic cell of 96 sites, at the perfect crystal's lattice at 0 K, with no spin–orbit coupling or zero-point energy. The learned potential PET-MAD proposed the starting structures, and gives none of the values. Structures and vibrations are r²SCAN's, without spin, with 0.25 eV of Gaussian smearing and k-points about 0.26 Å⁻¹ apart. Energies are single points on an interpolated mesh that is three times as fine, extrapolated from 0.15 eV of smearing to none, each with a search for lower electronic and magnetic states at 0.37 Å⁻¹. PBEsol and RPBE take those structures, scaled to their own volumes of the crystal. The smooth cutoff's middle is 420 eV in r²SCAN and 360 eV in the others. Each energy is corrected to zero pressure, by r²SCAN's stress and bulk modulus.", "lab_check": "This method missed its lab check. The main method differed from the measured values of 12 energies of vacancies' formation and migration by 12% on average; 5 elements' activation energies of self-diffusion by 3% on average; 5 elements' diffusion coefficients at high temperatures by a factor of 6.9 on average (all too low); 7 tracers' activation energies in compounds by 27% on average (5 too high); and 4 tracers' diffusion coefficients in compounds by a factor of 110 on average (all too low). Those are in Al, Co, Cu, Mo, MoSi2, Ni2Si, Ni3Al, NiAl, TiAl and W, and we found no firm value for Ru, Rh or Ir. Only the compounds' tracers were outside our limits. Compounds were taken as exactly stoichiometric, though a slight excess of one element can move their energies by more than these misses.", "our_tests": "In r²SCAN, in five or six crystals of high symmetry, cells of over twice the size moved 24 single defects' formation energies by 2% on average (0.13 eV at most), and 10 vacancies' barriers by 2% (0.08 eV). One of those cells' 9 searches for an interstitial missed its lowest form, by 0.2 eV. Denser k-points moved such energies by under 1% on average, and prefactors by up to threefold. A second search, on another potential, repeated 20 of 20 defects' barriers, and VASP's single points differed on 13 by under 1% on average (0.04 eV at most). A search can still miss a lower form or route. ", "about": "As this defect travels it carries 1 Au atom the other way. A migration barrier is the highest saddle of the lowest route found on which the defect advances without end, over the lowest form that has the same atoms, which needn't lie on that route. How much it carries depends on its number too, so the activation energy adds its formation energy, with atoms taken from or given to the bulk. That is an effective energy at 300 °C, with the chemical potentials that the bulk's single defects set at the exact composition. Rates are from classical harmonic transition-state theory, with the forms in equilibrium with each other, and are poor for barriers under about 0.15 eV. All methods use r²SCAN's vibrations of all the free atoms, in which any mode under 1.0 THz counts as that, but for a saddle's unstable one. Diffusion is that of a walk on the listed hops. A hop with no prefactor of its own takes that of r²SCAN's limiting one, and a form with no vibrations of its own takes the entropy of r²SCAN's lowest. The walk's count of parallel paths can be threefold off. The temperatures stand for a working chip, an accelerated test and the hottest step in making its wiring, at zero pressure. The current's force isn't calculated here. Lengths are in Å, volumes in Å³, charges in e and moments in μB. Bader charges are rough, and are left out where the program found their basins unstable.", "search": {"about": "The potential tried hops of near atoms of either element into an empty site, and of two in a chain where one alone fell back. The defect had to stay within about 5 Å across, with at most three further misplaced atoms or empty sites. It sought no saddle over 7 eV. r²SCAN screened the likely hops by single points, and refined the lowest routes by climbing-image elastic bands.", "on the potential": {"forms": 13, "elastic bands": 40}, "in r²SCAN": {"single points": 8, "relaxations": 4, "elastic bands": 4}}, "effective formation energy of its lowest form, eV": {"r²SCAN": 2.21, "PBEsol": 1.95, "RPBE": 1.83, "spread": "0.38 eV, or 19% of their mean size"}, "supercell": [[0.0, 12.0242, 0.0], [0.0, 0.0, 12.0242], [12.0242, 0.0, 0.0]], "perfect crystal, in r²SCAN": {"Al": {"mean Bader charge": 1.91, "mean Bader volume": 7.7}, "Au": {"mean Bader charge": -3.81, "mean Bader volume": 39.0}}, "forms, with energies over each method's lowest": [{"form": 1, "energy, eV": {"r²SCAN": 0.0, "PBEsol": 0.0, "RPBE": 0.0}, "in r²SCAN": {"parts": [{"part": "Au vacancy", "neighbours": {"Al": "8 at 2.49"}, "neighbours in the perfect cell": {"Al": "8 at 2.60"}, "neighbours' mean Bader charges": {"Al": 1.45}}], "structure": {"elements, in order": "Al64Au31", "positions": [[7.4491, 1.437, 1.4368], [10.5209, 4.5087, 4.5088], [10.5135, 4.5014, 1.4964], [1.503, 7.515, 4.509], [10.5135, 1.4966, 4.5012], [1.5033, 4.5088, 7.5152], [1.4999, 1.5057, 1.5057], [4.5156, 4.5013, 4.5013], [4.5063, 4.5122, 1.5059], [7.5086, 7.5228, 4.5013], [7.5177, 7.5119, 1.5057], [10.5135, 10.5276, 4.5013], [10.5245, 10.5184, 1.5057], [1.5108, 1.4964, 4.5012], [4.5063, 1.5056, 4.5122], [7.5088, 4.5012, 7.523], [7.5088, 4.5012, 4.5013], [10.5209, 7.5154, 7.5153], [10.521, 7.5152, 4.509], [1.5107, 10.5276, 7.5227], [7.5177, 1.5056, 7.5119], [10.5134, 4.5013, 10.5277], [10.5208, 4.5087, 7.5155], [1.5109, 7.5231, 10.5276], [10.5243, 1.5059, 10.5184], [1.511, 4.5012, 1.4963], [1.5108, 7.5229, 1.4965], [4.5063, 10.5184, 4.5122], [4.5756, 10.5876, 1.4369], [7.5179, 1.5056, 4.5122], [1.5031, 4.5089, 4.509], [4.5155, 7.5227, 7.5228], [4.5156, 7.5227, 4.5012], [7.5176, 10.5184, 7.5121], [7.5178, 10.5184, 4.512], [10.5134, 1.4965, 7.523], [1.5109, 1.4965, 7.5228], [4.5064, 4.5123, 10.5184], [4.5156, 4.5013, 7.5229], [7.5177, 7.5121, 10.5186], [7.5087, 7.523, 7.5229], [10.5242, 10.5186, 10.5185], [10.5134, 10.5278, 7.5229], [1.5, 1.5056, 10.5185], [4.5752, 1.4367, 10.5871], [7.5179, 4.5123, 1.506], [7.5178, 4.5123, 10.5183], [10.5133, 7.5231, 1.4963], [10.5133, 7.5231, 10.5278], [1.4996, 10.5185, 1.5058], [1.5108, 10.5276, 4.5012], [4.5062, 1.5056, 7.5118], [1.5031, 7.5151, 7.5152], [4.5754, 10.5877, 10.5871], [4.5063, 10.5183, 7.5119], [7.4494, 1.4374, 10.5871], [1.5109, 4.5012, 10.5278], [4.5063, 7.5118, 1.5058], [4.5062, 7.5119, 10.5186], [7.4486, 10.5875, 1.4371], [7.4488, 10.5874, 10.5869], [10.5243, 1.506, 1.5059], [1.4999, 10.5185, 10.5184], [4.5757, 1.4365, 1.4369], [8.9931, 2.9813, 0.0002], [8.9933, -0.0001, 2.9807], [-0.0002, 0.0001, 0.0], [3.0315, 2.9807, 0.0], [6.0122, 6.0119, 0.0], [8.9923, 9.0439, 0.0001], [3.0311, 0.0, 2.9808], [6.0121, 2.981, 2.9811], [9.0181, 6.0122, 3.0059], [6.012, -0.0001, 6.0121], [9.018, 3.0058, 6.0121], [8.993, 0.0, 9.0433], [0.0002, 6.0123, -0.0002], [3.0315, 9.0437, 0.0004], [0.0001, 3.0059, 3.0059], [3.006, 6.0121, 3.0059], [6.012, 9.0431, 2.9809], [0.0, 0.0, 6.012], [3.0062, 3.0059, 6.012], [6.0123, 6.012, 6.0121], [9.018, 9.0185, 6.012], [3.0311, -0.0001, 9.043], [6.0119, 2.9808, 9.0433], [9.018, 6.0122, 9.0184], [0.0, 9.0181, 3.0059], [-0.0003, 6.0118, 6.0123], [3.0061, 9.0181, 6.0119], [0.0002, 3.0059, 9.0184], [3.0062, 6.0121, 9.0183], [6.0117, 9.043, 9.0433], [-0.0001, 9.0183, 9.0183]]}}}, {"form": 2, "energy, eV": {"r²SCAN": 0.43, "PBEsol": 0.62, "RPBE": 0.28}, "in r²SCAN": {"parts": ["Al vacancy", "Al on Au's site"], "the parts' distances from each other, from an antisite's lattice site": [2.6]}}, {"form": 3, "energy, eV": {"r²SCAN": 1.5, "PBEsol": 1.46, "RPBE": 1.19}, "in r²SCAN": {"parts": ["Au vacancy", "Al on Au's site", "Au on Al's site"], "the parts' distances from each other, from an antisite's lattice site": [4.25, 2.6, 2.6]}}, {"form": 4, "energy, eV": {"r²SCAN": 1.84, "PBEsol": 1.89, "RPBE": 1.45}, "in r²SCAN": {"parts": ["Al vacancy", "Al on Au's site", "Al on Au's site", "Au on Al's site"], "the parts' distances from each other, from an antisite's lattice site": [2.6, 2.6, 3.01, 4.25, 2.6, 2.6]}}], "hops, with energies likewise": [{"hop": 1, "from form": 1, "to form": 2, "moves": ["Al goes 2.23 Å along about ⟨11-1⟩, from Al's site to Au's site"], "saddle, eV": {"r²SCAN": 0.55, "PBEsol": 0.59, "RPBE": 0.4}}, {"hop": 2, "from form": 3, "to form": 2, "moves": ["Au goes 2.03 Å along about ⟨11-1⟩, from Al's site to Au's site"], "saddle, eV": {"r²SCAN": 1.53, "PBEsol": 1.52, "RPBE": 1.22}}, {"hop": 3, "from form": 3, "to form": 4, "moves": ["Al goes 2.02 Å along about ⟨111⟩, from Al's site to Au's site"], "saddle, eV": {"r²SCAN": 1.89, "PBEsol": 1.84, "RPBE": 1.49}, "r²SCAN Vineyard prefactor from form 1, THz": 5.1}], "directions": {"in any direction": {"the hops in one period of r²SCAN's route, each in some orientation and sense": [3, 3, 2, 1, 1, 2], "limiting hop": {"r²SCAN": 3, "PBEsol": 3, "RPBE": 3}, "migration barrier, eV": {"r²SCAN": 1.89, "PBEsol": 1.84, "RPBE": 1.49, "spread": "0.40 eV, or 23% of their mean size"}, "activation energy, with its formation, eV": {"r²SCAN": 4.11, "PBEsol": 3.79, "RPBE": 3.33, "spread": "0.78 eV, or 21% of their mean size"}, "r²SCAN migration volume": 5.4, "rates": {"r²SCAN unstable mode, i THz": 2.5, "r²SCAN Vineyard prefactor from form 1, in the fixed cell, THz": 5.1, "prefactor with thermal expansion, as used, THz": 23.0, "log10 of the passages over one such saddle each way, per second, over the number of defects in the lowest form": {"100 °C": {"r²SCAN": -12.2, "PBEsol": -11.4, "RPBE": -6.8, "spread": 5.4}, "300 °C": {"r²SCAN": -3.3, "PBEsol": -2.8, "RPBE": 0.2, "spread": 3.5}, "400 °C": {"r²SCAN": -0.8, "PBEsol": -0.4, "RPBE": 2.2, "spread": 3.0}}}, "log10 of the defect's own diffusion coefficient at 300 °C, in cm²/s": {"r²SCAN": -17.7, "PBEsol": -17.2, "RPBE": -14.2}, "limiting saddle, in r²SCAN": {"moving atoms": [{"element": "Al", "off the straight line": 0.07, "neighbours": {"Au": "1 at 2.46", "Al": "2 at 2.58, 1 at 2.89, 2 at 2.98"}}], "structure": {"elements, in order": "Al64Au31", "positions": [[6.2058, 0.1937, -0.1322], [10.5119, 4.4999, 4.4959], [10.4545, 4.4424, 1.4211], [1.5002, 7.5123, 4.5205], [10.5348, 1.4964, 4.5231], [1.4997, 4.5218, 7.5134], [1.5005, 1.4994, 1.5076], [4.462, 4.5523, 4.5412], [4.4868, 4.5404, 1.5148], [7.5182, 7.5032, 4.4868], [7.5115, 7.5126, 1.5076], [10.5644, 10.4742, 4.5412], [10.5524, 10.499, 1.5149], [1.491, 1.5061, 4.4868], [4.4878, 1.4984, 4.5375], [7.5258, 4.5063, 7.5036], [7.5085, 4.5227, 4.5231], [10.5338, 7.5119, 7.5134], [10.4979, 7.4874, 4.484], [1.51, 10.5132, 7.5193], [7.515, 1.5029, 7.5189], [10.4092, 4.3972, 10.5562], [10.5243, 4.5123, 7.5085], [1.4974, 7.5096, 10.5223], [10.6552, 1.4383, 10.4483], [1.4852, 4.506, 1.502], [1.4919, 7.5041, 1.4708], [4.5059, 10.5181, 4.5067], [4.5617, 10.5738, 1.4502], [7.5126, 1.5005, 4.4543], [1.4752, 4.4859, 4.4841], [4.5011, 7.5222, 7.5193], [4.51, 7.5238, 4.4972], [7.5155, 10.5402, 7.5252], [7.5105, 10.4999, 4.5375], [10.5183, 1.5137, 7.5036], [1.5081, 1.5035, 7.5145], [4.5022, 4.5121, 10.5387], [4.5085, 4.5079, 7.52], [7.5158, 7.5323, 10.5359], [7.5156, 7.5203, 7.5145], [10.5242, 10.5144, 10.5388], [10.5199, 10.5206, 7.52], [1.5202, 1.5038, 10.5359], [4.4528, 1.5502, 10.475], [7.5319, 4.3369, 1.4162], [7.4504, 4.6432, 10.4483], [10.5181, 7.4973, 1.502], [10.5231, 7.5188, 10.5197], [1.5096, 10.5157, 1.5084], [1.5117, 10.5221, 4.4972], [4.528, 1.5034, 7.5252], [1.4993, 7.5114, 7.5165], [4.5431, 10.5553, 10.5289], [4.5066, 10.5188, 7.508], [8.4431, 2.4311, 11.3387], [1.5067, 4.5111, 10.5197], [4.5036, 7.5217, 1.5084], [4.5093, 7.5107, 10.5306], [7.5441, 10.5655, 1.5203], [7.5623, 10.4649, 10.475], [10.349, 1.5198, 1.4162], [1.4985, 10.5215, 10.5306], [4.5534, 1.532, 1.5203], [7.5947, 1.5827, 1.4586], [9.0965, -0.0907, 3.0998], [-0.0007, 0.0029, 0.0278], [3.004, 3.0111, 0.02], [6.0149, 6.0114, 0.0278], [9.0232, 9.0161, 0.02], [3.0306, 0.0013, 2.9887], [5.9214, 3.0845, 3.0998], [8.9968, 5.9495, 2.9512], [6.0114, -0.0006, 6.0026], [9.0159, 3.0038, 5.9974], [9.0167, 0.0288, 9.0429], [-0.0405, 5.9716, -0.0222], [3.0213, 9.0335, -0.004], [-0.0626, 2.9848, 2.9512], [2.9785, 6.0242, 3.0032], [6.0133, 9.0427, 2.9887], [0.011, -0.0046, 6.0245], [2.9937, 3.0081, 6.022], [6.0075, 6.0231, 6.0244], [9.0202, 9.0059, 6.0219], [2.9988, -0.0086, 9.0186], [6.0409, 3.0045, 9.0429], [9.0358, 6.0302, 9.0118], [0.0121, 8.9907, 3.0032], [-0.0073, 6.0049, 5.9969], [3.0045, 9.0166, 6.0082], [0.0181, 3.0238, 9.0118], [3.0146, 6.0081, 9.0235], [6.0035, 9.011, 9.0186], [-0.004, 9.0267, 9.0235]]}}}}, "for reference, copper's vacancy, calculated alike": {"migration barrier, eV": {"r²SCAN": 0.81, "PBEsol": 0.82, "RPBE": 0.69}, "activation energy, with its formation, eV": {"r²SCAN": 1.96, "PBEsol": 2.07, "RPBE": 1.68}}, "run_times": ["r²SCAN relaxation of the crystal, and its stresses in each functional, in our DFT code (3 atoms): 24 s on 16 vCPUs (AMD EPYC).", "r²SCAN relaxation in our DFT code, 5 runs (95 to 96 atoms): 7 s each on one H200.", "r²SCAN single point, with a search for lower electronic states, in our DFT code, 8 runs (95 to 96 atoms): 13 to 17 s each on one H200.", "PBEsol single point, with a search for lower electronic states, in our DFT code, 8 runs (95 to 96 atoms): 10 to 13 s each on one H200.", "RPBE single point, with a search for lower electronic states, in our DFT code, 8 runs (95 to 96 atoms): 10 to 14 s each on one H200.", "r²SCAN vibrations in our DFT code, 4 runs (95 to 96 atoms): 12 to 209 s each on one H200.", "search for forms and paths on a learned potential (95 atoms): 278 s on 16 vCPUs (AMD EPYC).", "r²SCAN single points on proposed structures in our DFT code, 2 runs (95 atoms): 8 to 11 s each on one H200.", "r²SCAN climbing-image elastic band in our DFT code, 4 runs (95 atoms): 14 to 18 s each on one H200."]}